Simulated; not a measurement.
{"series": "Thermal ALD from Co(Me-amd)2 and SiH2I2", "what_changes": "the film or its face", "about": "These values are gathered from the members' own records, and the series may have further members that aren't given here. A pair of members is compared in the methods that have both. The methods disagree on it if two put it in opposite orders, each by more than any stated margin, and it's otherwise too close to tell if one is within that margin. Signs are counted likewise. A percentage is null where the mean size is within the margin. Agreement between methods doesn't show that they're right.", "quantities": [{"quantity": "the lowest temperature at which the precursor by itself goes on depositing its metal, or a carbide, nitride, oxide or phosphide of it, in K", "methods_and_checks": ["Our own mean-field simulations of thermal ALD on one face of the film, every 25 °C from 50 to 650 °C, with rate constants from plane-wave DFT: rev-vdW-DF2's structures and vibrations, and each functional's single points. Doses are 10 Pa of the precursor for 2 s and 100 Pa of each co-reactant for 10 s. optB88-vdW is close kin to rev-vdW-DF2, and RPBE has no dispersion, which can give a molecule a false barrier to landing. The model has only the film's own surface and buries free carbon only where a quantity says so, so it can miss the decomposition that ends a real window. It assumes that by-products never return, so that an uphill cycle can run, that a dose of Si or B limits itself, and that just one layer of a compound film can react in a cycle, and mixes freely. It also assumes that H and a co-reactant's own species don't crowd the precursor's, though in DFT's layers they do. Many windows rest on that, so a note gives rev-vdW-DF2's value with shared crowding where it differs. Each cycle has its own list of steps, whose choice can change a carbon-bearing precursor's growth hundreds of times, and decide whether there is any. A full layer can jam, since a step's products need their whole size in it, which can give a false lack of growth. Growth can be very sensitive to those sizes: making one residue 7% smaller cut one cycle's a hundredfold, and giving fragments that differ only in H their own sizes, in place of one, moved some onsets by over 200 K, in several functionals alike. Growth counts as the film's where it's near its composition, the precursor doesn't go on depositing with its residues, and no one foreign solid stays favoured, with over one atom a nm² of its foreign elements on the face, through all the doses (in unlimited growth, the precursor's) of the last cycle, or of most of the last ones where they swing. One usually is after some dose, so a real film may be impure. Growth doesn't count as self-limited where a longer dose of the precursor, or of a co-reactant with Al or Zn, was found to raise the deposit steeply, to several layers. All four functionals put every checked deposition from a halide, a carbonyl or RuO4 too far uphill, by about half of its enthalpy's mean size, so a lack of growth, or etching, may be false even where they agree. This model missed our pass mark against published processes (70% of each outcome right, and temperatures within 50 K, better than guessing their median and 75% in order). So did an earlier version, whose cases guided its changes. It ran at its own doses, on flat faces, and is fitted to no case, but wasn't built blind to any. Growth counted, self-limited or not, at any temperature that the paper tried, unless one foreign solid stayed favoured. The figures are rev-vdW-DF2's. Its new cases are too few for a pass. Of 6 processes that grew the metal, it grew it in 3, but all of those are just old cases with one more dose. In 6 that grew an oxide or a nitride, it grew no metal, but nothing else either. For 7 precursors, its temperatures of decomposition were a mean 219 K from the published ones (42% of the absolute temperature; +162 K with its sign), or 120 K (23%; +40 K) if their carbon can become graphite, against 85 K for guessing their median. Many of the published ones are only upper bounds, and one is disputed. On the old cases, which are no test of the changes, it grew the metal in 19 of the 24 that did (RPBE in 4, and rev-vdW-DF2 in 2 if every adsorbate crowds every other), and wrongly in 3 of the 11 that didn't. It was off by 78 K (16%; +58 K) in 18 lowest reported temperatures of growth, against 47 K for guessing, and by 267 K (50%; +255 K) in 8 of decomposition, or 126 K (24%; +37 K) with graphite, against 86 K. Temperatures outside 50 to 650 °C count as those ends, and without graphite 9 of the 15 precursors didn't decompose below 650 °C. Most of the processes that grew the metal burn the ligands of Ru, Rh or Ir, and none confirms the model's growth from a chloride, or of a silicide or an aluminide. The model also missed our pass mark on published processes for Co, Cu, Ni, Pt, W and four nitrides, with no silicide or aluminide among them. They were listed beforehand, but the model was then changed after runs on closely related cycles, and a few weren't calculated. In rev-vdW-DF2 it grew the metal in 13 of 15 that did (7 if every adsorbate crowds every other, and 4 in RPBE), though two of those were only a Cu precursor's own decomposition. The count stayed at 13 until more of nitrogen's steps were added, which made it 14, but that came after these results had been seen, so the gain is no test. It grew the metal in just 2 of 12 more that had been set aside as poorer tests. It grew a conducting nitride in 2 of 10 that did, and only from 450 °C. Of 28 that gave an oxide, another nitride or nothing, it wrongly grew the conductor in 11 (4 with that crowding), and nothing in 14. With O₂ or O₃ as the only co-reactant, all 12 processes of Co, Cu, Ni and W really gave oxides, but it gave the metal in 7. It was off by a mean 122 K (23% of the absolute temperature; +89 K with its sign) in 11 lowest reported temperatures of growth, most of all on the nitrides, against 79 K for guessing their median. In 11 temperatures of decomposition, many only bounds and none on Cu or Ni, it was off by 264 K (51%; +264 K), or 135 K (26%; +84 K) with graphite, against 66 K. Those figures count as 650 °C the 2 that didn't grow below that, and the 7 that didn't decompose (1 with graphite)."], "members": [{"member": "CoSi(100)", "note": "Perhaps lower in rev-vdW-DF2, optB88-vdW and RPBE. With shared crowding, 348 K. Any metal from the precursor by itself grows at this compound face's rates, though it would soon cover the face, so such growth may be false. As the precursor lands, a ligand already lets go of much of its hold on the metal, so its binding includes that, and its first barriers aren't those of the whole molecule. Whether a search finds such a form is partly chance, and can make similar precursors' binding differ by over 2 eV. The precursor's carbon has no sink in the model's main runs, so any that stays shuts the face, and limits the growth by assumption. A lack of deposition by the precursor alone, or a window's upper end, is therefore no sign that it's stable. In the other limit, if its carbon can also become graphite with no barrier, which may be too easy, the precursor alone first goes on depositing at 50 °C in rev-vdW-DF2. Only bare C atoms and chains become graphite, so any other fragments can jam the face, and delay that by over 100 K. Each functional takes free Co(Me-amd)2 at its own lowest spin, with 1 unpaired electron in rev-vdW-DF2, but 3 in r²SCAN+rVV10. On the face they all began from rev-vdW-DF2's spin, so one that favours another may bind it too weakly, by up to several tenths of an eV.", "rev-vdW-DF2": 323.0, "r²SCAN+rVV10": 423.0, "optB88-vdW": 323.0, "RPBE": 323.0}, {"member": "CoSi₂(110)", "note": "No temperature can be given in rev-vdW-DF2, r²SCAN+rVV10, optB88-vdW and RPBE. The precursor's carbon has no sink in the model's main runs, so any that stays shuts the face, and limits the growth by assumption. A lack of deposition by the precursor alone, or a window's upper end, is therefore no sign that it's stable. In the other limit, if its carbon can also become graphite with no barrier, which may be too easy, the precursor alone first goes on depositing at 350 °C in rev-vdW-DF2. Only bare C atoms and chains become graphite, so any other fragments can jam the face, and delay that by over 100 K. Each functional takes free Co(Me-amd)2 at its own lowest spin, with 1 unpaired electron in rev-vdW-DF2, but 3 in r²SCAN+rVV10. On the face they all began from rev-vdW-DF2's spin, so one that favours another may bind it too weakly, by up to several tenths of an eV."}, {"member": "CoSi₂(111)", "note": "With shared crowding, 573 K. Any metal from the precursor by itself grows at this compound face's rates, though it would soon cover the face, so such growth may be false. As the precursor lands, a ligand already lets go of much of its hold on the metal, so its binding includes that, and its first barriers aren't those of the whole molecule. Whether a search finds such a form is partly chance, and can make similar precursors' binding differ by over 2 eV. The precursor's carbon has no sink in the model's main runs, so any that stays shuts the face, and limits the growth by assumption. A lack of deposition by the precursor alone, or a window's upper end, is therefore no sign that it's stable. In the other limit, if its carbon can also become graphite with no barrier, which may be too easy, the precursor alone first goes on depositing at 250 °C in rev-vdW-DF2. Only bare C atoms and chains become graphite, so any other fragments can jam the face, and delay that by over 100 K. Each functional takes free Co(Me-amd)2 at its own lowest spin, with 1 unpaired electron in rev-vdW-DF2, but 3 in r²SCAN+rVV10. On the face they all began from rev-vdW-DF2's spin, so one that favours another may bind it too weakly, by up to several tenths of an eV.", "rev-vdW-DF2": 523.0, "r²SCAN+rVV10": 448.0, "optB88-vdW": 548.0, "RPBE": 748.0}], "agreement": {"margin": 25.0, "all methods but RPBE": {"on_each_member's_sign": {"agree": 2, "disagree": 0}, "on_each_pair's_order": {"agree": 0, "disagree": 0, "too_close_to_tell": 1}}, "all methods": {"on_each_member's_sign": {"agree": 2, "disagree": 0}, "on_each_pair's_order": {"agree": 0, "disagree": 0, "too_close_to_tell": 1}}, "r²SCAN+rVV10 against rev-vdW-DF2": {"on_each_member's_sign": {"agree": 2, "disagree": 0}, "on_each_pair's_order": {"agree": 0, "disagree": 0, "too_close_to_tell": 1}, "mean_difference": 12.5, "mean_absolute_difference_as_percent_of_the_mean_size": 20.7, "mean_absolute_difference_in_changes_between_members_as_percent_of_their_mean_size": 87.5}, "optB88-vdW against rev-vdW-DF2": {"on_each_member's_sign": {"agree": 2, "disagree": 0}, "on_each_pair's_order": {"agree": 1, "disagree": 0}, "mean_difference": 12.5, "mean_absolute_difference_as_percent_of_the_mean_size": 3.0, "mean_absolute_difference_in_changes_between_members_as_percent_of_their_mean_size": 12.5}, "RPBE against rev-vdW-DF2": {"on_each_member's_sign": {"agree": 2, "disagree": 0}, "on_each_pair's_order": {"agree": 1, "disagree": 0}, "mean_difference": 112.0, "mean_absolute_difference_as_percent_of_the_mean_size": 26.6, "mean_absolute_difference_in_changes_between_members_as_percent_of_their_mean_size": 112.5}}}, {"quantity": "the lowest temperature at which one dose of the precursor by itself leaves a C atom a nm² in broken ligands, in K", "methods_and_checks": ["Our own mean-field simulations of thermal ALD on one face of the film, every 25 °C from 50 to 650 °C, with rate constants from plane-wave DFT: rev-vdW-DF2's structures and vibrations, and each functional's single points. Doses are 10 Pa of the precursor for 2 s and 100 Pa of each co-reactant for 10 s. optB88-vdW is close kin to rev-vdW-DF2, and RPBE has no dispersion, which can give a molecule a false barrier to landing. The model has only the film's own surface and buries free carbon only where a quantity says so, so it can miss the decomposition that ends a real window. It assumes that by-products never return, so that an uphill cycle can run, that a dose of Si or B limits itself, and that just one layer of a compound film can react in a cycle, and mixes freely. It also assumes that H and a co-reactant's own species don't crowd the precursor's, though in DFT's layers they do. Many windows rest on that, so a note gives rev-vdW-DF2's value with shared crowding where it differs. Each cycle has its own list of steps, whose choice can change a carbon-bearing precursor's growth hundreds of times, and decide whether there is any. A full layer can jam, since a step's products need their whole size in it, which can give a false lack of growth. Growth can be very sensitive to those sizes: making one residue 7% smaller cut one cycle's a hundredfold, and giving fragments that differ only in H their own sizes, in place of one, moved some onsets by over 200 K, in several functionals alike. Growth counts as the film's where it's near its composition, the precursor doesn't go on depositing with its residues, and no one foreign solid stays favoured, with over one atom a nm² of its foreign elements on the face, through all the doses (in unlimited growth, the precursor's) of the last cycle, or of most of the last ones where they swing. One usually is after some dose, so a real film may be impure. Growth doesn't count as self-limited where a longer dose of the precursor, or of a co-reactant with Al or Zn, was found to raise the deposit steeply, to several layers. All four functionals put every checked deposition from a halide, a carbonyl or RuO4 too far uphill, by about half of its enthalpy's mean size, so a lack of growth, or etching, may be false even where they agree. This model missed our pass mark against published processes (70% of each outcome right, and temperatures within 50 K, better than guessing their median and 75% in order). So did an earlier version, whose cases guided its changes. It ran at its own doses, on flat faces, and is fitted to no case, but wasn't built blind to any. Growth counted, self-limited or not, at any temperature that the paper tried, unless one foreign solid stayed favoured. The figures are rev-vdW-DF2's. Its new cases are too few for a pass. Of 6 processes that grew the metal, it grew it in 3, but all of those are just old cases with one more dose. In 6 that grew an oxide or a nitride, it grew no metal, but nothing else either. For 7 precursors, its temperatures of decomposition were a mean 219 K from the published ones (42% of the absolute temperature; +162 K with its sign), or 120 K (23%; +40 K) if their carbon can become graphite, against 85 K for guessing their median. Many of the published ones are only upper bounds, and one is disputed. On the old cases, which are no test of the changes, it grew the metal in 19 of the 24 that did (RPBE in 4, and rev-vdW-DF2 in 2 if every adsorbate crowds every other), and wrongly in 3 of the 11 that didn't. It was off by 78 K (16%; +58 K) in 18 lowest reported temperatures of growth, against 47 K for guessing, and by 267 K (50%; +255 K) in 8 of decomposition, or 126 K (24%; +37 K) with graphite, against 86 K. Temperatures outside 50 to 650 °C count as those ends, and without graphite 9 of the 15 precursors didn't decompose below 650 °C. Most of the processes that grew the metal burn the ligands of Ru, Rh or Ir, and none confirms the model's growth from a chloride, or of a silicide or an aluminide. The model also missed our pass mark on published processes for Co, Cu, Ni, Pt, W and four nitrides, with no silicide or aluminide among them. They were listed beforehand, but the model was then changed after runs on closely related cycles, and a few weren't calculated. In rev-vdW-DF2 it grew the metal in 13 of 15 that did (7 if every adsorbate crowds every other, and 4 in RPBE), though two of those were only a Cu precursor's own decomposition. The count stayed at 13 until more of nitrogen's steps were added, which made it 14, but that came after these results had been seen, so the gain is no test. It grew the metal in just 2 of 12 more that had been set aside as poorer tests. It grew a conducting nitride in 2 of 10 that did, and only from 450 °C. Of 28 that gave an oxide, another nitride or nothing, it wrongly grew the conductor in 11 (4 with that crowding), and nothing in 14. With O₂ or O₃ as the only co-reactant, all 12 processes of Co, Cu, Ni and W really gave oxides, but it gave the metal in 7. It was off by a mean 122 K (23% of the absolute temperature; +89 K with its sign) in 11 lowest reported temperatures of growth, most of all on the nitrides, against 79 K for guessing their median. In 11 temperatures of decomposition, many only bounds and none on Cu or Ni, it was off by 264 K (51%; +264 K), or 135 K (26%; +84 K) with graphite, against 66 K. Those figures count as 650 °C the 2 that didn't grow below that, and the 7 that didn't decompose (1 with graphite)."], "members": [{"member": "CoSi(100)", "note": "Perhaps lower in rev-vdW-DF2, r²SCAN+rVV10 and optB88-vdW. Any metal from the precursor by itself grows at this compound face's rates, though it would soon cover the face, so such growth may be false. As the precursor lands, a ligand already lets go of much of its hold on the metal, so its binding includes that, and its first barriers aren't those of the whole molecule. Whether a search finds such a form is partly chance, and can make similar precursors' binding differ by over 2 eV. The precursor's carbon has no sink in the model's main runs, so any that stays shuts the face, and limits the growth by assumption. A lack of deposition by the precursor alone, or a window's upper end, is therefore no sign that it's stable. In the other limit, if its carbon can also become graphite with no barrier, which may be too easy, the precursor alone first goes on depositing at 50 °C in rev-vdW-DF2. Only bare C atoms and chains become graphite, so any other fragments can jam the face, and delay that by over 100 K. Each functional takes free Co(Me-amd)2 at its own lowest spin, with 1 unpaired electron in rev-vdW-DF2, but 3 in r²SCAN+rVV10. On the face they all began from rev-vdW-DF2's spin, so one that favours another may bind it too weakly, by up to several tenths of an eV.", "rev-vdW-DF2": 323.0, "r²SCAN+rVV10": 323.0, "optB88-vdW": 323.0, "RPBE": 348.0}, {"member": "CoSi₂(110)", "note": "None up to 923 K in RPBE. Perhaps lower in rev-vdW-DF2, r²SCAN+rVV10 and optB88-vdW. The precursor's carbon has no sink in the model's main runs, so any that stays shuts the face, and limits the growth by assumption. A lack of deposition by the precursor alone, or a window's upper end, is therefore no sign that it's stable. In the other limit, if its carbon can also become graphite with no barrier, which may be too easy, the precursor alone first goes on depositing at 350 °C in rev-vdW-DF2. Only bare C atoms and chains become graphite, so any other fragments can jam the face, and delay that by over 100 K. Each functional takes free Co(Me-amd)2 at its own lowest spin, with 1 unpaired electron in rev-vdW-DF2, but 3 in r²SCAN+rVV10. On the face they all began from rev-vdW-DF2's spin, so one that favours another may bind it too weakly, by up to several tenths of an eV.", "rev-vdW-DF2": 323.0, "r²SCAN+rVV10": 323.0, "optB88-vdW": 323.0}, {"member": "CoSi₂(111)", "note": "Perhaps lower in rev-vdW-DF2, r²SCAN+rVV10, optB88-vdW and RPBE. With shared crowding, 398 K. Any metal from the precursor by itself grows at this compound face's rates, though it would soon cover the face, so such growth may be false. As the precursor lands, a ligand already lets go of much of its hold on the metal, so its binding includes that, and its first barriers aren't those of the whole molecule. Whether a search finds such a form is partly chance, and can make similar precursors' binding differ by over 2 eV. The precursor's carbon has no sink in the model's main runs, so any that stays shuts the face, and limits the growth by assumption. A lack of deposition by the precursor alone, or a window's upper end, is therefore no sign that it's stable. In the other limit, if its carbon can also become graphite with no barrier, which may be too easy, the precursor alone first goes on depositing at 250 °C in rev-vdW-DF2. Only bare C atoms and chains become graphite, so any other fragments can jam the face, and delay that by over 100 K. Each functional takes free Co(Me-amd)2 at its own lowest spin, with 1 unpaired electron in rev-vdW-DF2, but 3 in r²SCAN+rVV10. On the face they all began from rev-vdW-DF2's spin, so one that favours another may bind it too weakly, by up to several tenths of an eV.", "rev-vdW-DF2": 323.0, "r²SCAN+rVV10": 323.0, "optB88-vdW": 323.0, "RPBE": 323.0}], "agreement": {"margin": 25.0, "all methods but RPBE": {"on_each_member's_sign": {"agree": 3, "disagree": 0}, "on_each_pair's_order": {"agree": 0, "disagree": 0, "too_close_to_tell": 3}}, "all methods": {"on_each_member's_sign": {"agree": 3, "disagree": 0}, "on_each_pair's_order": {"agree": 0, "disagree": 0, "too_close_to_tell": 3}}, "r²SCAN+rVV10 against rev-vdW-DF2": {"on_each_member's_sign": {"agree": 3, "disagree": 0}, "on_each_pair's_order": {"agree": 0, "disagree": 0, "too_close_to_tell": 3}, "mean_difference": 0.0, "mean_absolute_difference_as_percent_of_the_mean_size": 0.0, "mean_absolute_difference_in_changes_between_members_as_percent_of_their_mean_size": null}, "optB88-vdW against rev-vdW-DF2": {"on_each_member's_sign": {"agree": 3, "disagree": 0}, "on_each_pair's_order": {"agree": 0, "disagree": 0, "too_close_to_tell": 3}, "mean_difference": 0.0, "mean_absolute_difference_as_percent_of_the_mean_size": 0.0, "mean_absolute_difference_in_changes_between_members_as_percent_of_their_mean_size": null}, "RPBE against rev-vdW-DF2": {"on_each_member's_sign": {"agree": 2, "disagree": 0}, "on_each_pair's_order": {"agree": 0, "disagree": 0, "too_close_to_tell": 1}, "mean_difference": 12.5, "mean_absolute_difference_as_percent_of_the_mean_size": 3.9, "mean_absolute_difference_in_changes_between_members_as_percent_of_their_mean_size": null}}}, {"quantity": "the lowest temperature at which the precursor by itself goes on depositing if its carbon can also become graphite with no barrier, in K", "methods_and_checks": ["Our own mean-field simulations of thermal ALD on one face of the film, every 25 °C from 50 to 650 °C, with rate constants from plane-wave DFT: rev-vdW-DF2's structures and vibrations, and each functional's single points. Doses are 10 Pa of the precursor for 2 s and 100 Pa of each co-reactant for 10 s. optB88-vdW is close kin to rev-vdW-DF2, and RPBE has no dispersion, which can give a molecule a false barrier to landing. The model has only the film's own surface and buries free carbon only where a quantity says so, so it can miss the decomposition that ends a real window. It assumes that by-products never return, so that an uphill cycle can run, that a dose of Si or B limits itself, and that just one layer of a compound film can react in a cycle, and mixes freely. It also assumes that H and a co-reactant's own species don't crowd the precursor's, though in DFT's layers they do. Many windows rest on that, so a note gives rev-vdW-DF2's value with shared crowding where it differs. Each cycle has its own list of steps, whose choice can change a carbon-bearing precursor's growth hundreds of times, and decide whether there is any. A full layer can jam, since a step's products need their whole size in it, which can give a false lack of growth. Growth can be very sensitive to those sizes: making one residue 7% smaller cut one cycle's a hundredfold, and giving fragments that differ only in H their own sizes, in place of one, moved some onsets by over 200 K, in several functionals alike. Growth counts as the film's where it's near its composition, the precursor doesn't go on depositing with its residues, and no one foreign solid stays favoured, with over one atom a nm² of its foreign elements on the face, through all the doses (in unlimited growth, the precursor's) of the last cycle, or of most of the last ones where they swing. One usually is after some dose, so a real film may be impure. Growth doesn't count as self-limited where a longer dose of the precursor, or of a co-reactant with Al or Zn, was found to raise the deposit steeply, to several layers. All four functionals put every checked deposition from a halide, a carbonyl or RuO4 too far uphill, by about half of its enthalpy's mean size, so a lack of growth, or etching, may be false even where they agree. This model missed our pass mark against published processes (70% of each outcome right, and temperatures within 50 K, better than guessing their median and 75% in order). So did an earlier version, whose cases guided its changes. It ran at its own doses, on flat faces, and is fitted to no case, but wasn't built blind to any. Growth counted, self-limited or not, at any temperature that the paper tried, unless one foreign solid stayed favoured. The figures are rev-vdW-DF2's. Its new cases are too few for a pass. Of 6 processes that grew the metal, it grew it in 3, but all of those are just old cases with one more dose. In 6 that grew an oxide or a nitride, it grew no metal, but nothing else either. For 7 precursors, its temperatures of decomposition were a mean 219 K from the published ones (42% of the absolute temperature; +162 K with its sign), or 120 K (23%; +40 K) if their carbon can become graphite, against 85 K for guessing their median. Many of the published ones are only upper bounds, and one is disputed. On the old cases, which are no test of the changes, it grew the metal in 19 of the 24 that did (RPBE in 4, and rev-vdW-DF2 in 2 if every adsorbate crowds every other), and wrongly in 3 of the 11 that didn't. It was off by 78 K (16%; +58 K) in 18 lowest reported temperatures of growth, against 47 K for guessing, and by 267 K (50%; +255 K) in 8 of decomposition, or 126 K (24%; +37 K) with graphite, against 86 K. Temperatures outside 50 to 650 °C count as those ends, and without graphite 9 of the 15 precursors didn't decompose below 650 °C. Most of the processes that grew the metal burn the ligands of Ru, Rh or Ir, and none confirms the model's growth from a chloride, or of a silicide or an aluminide. The model also missed our pass mark on published processes for Co, Cu, Ni, Pt, W and four nitrides, with no silicide or aluminide among them. They were listed beforehand, but the model was then changed after runs on closely related cycles, and a few weren't calculated. In rev-vdW-DF2 it grew the metal in 13 of 15 that did (7 if every adsorbate crowds every other, and 4 in RPBE), though two of those were only a Cu precursor's own decomposition. The count stayed at 13 until more of nitrogen's steps were added, which made it 14, but that came after these results had been seen, so the gain is no test. It grew the metal in just 2 of 12 more that had been set aside as poorer tests. It grew a conducting nitride in 2 of 10 that did, and only from 450 °C. Of 28 that gave an oxide, another nitride or nothing, it wrongly grew the conductor in 11 (4 with that crowding), and nothing in 14. With O₂ or O₃ as the only co-reactant, all 12 processes of Co, Cu, Ni and W really gave oxides, but it gave the metal in 7. It was off by a mean 122 K (23% of the absolute temperature; +89 K with its sign) in 11 lowest reported temperatures of growth, most of all on the nitrides, against 79 K for guessing their median. In 11 temperatures of decomposition, many only bounds and none on Cu or Ni, it was off by 264 K (51%; +264 K), or 135 K (26%; +84 K) with graphite, against 66 K. Those figures count as 650 °C the 2 that didn't grow below that, and the 7 that didn't decompose (1 with graphite)."], "members": [{"member": "CoSi(100)", "note": "Perhaps lower in rev-vdW-DF2, optB88-vdW and RPBE. With shared crowding, 348 K. Any metal from the precursor by itself grows at this compound face's rates, though it would soon cover the face, so such growth may be false. As the precursor lands, a ligand already lets go of much of its hold on the metal, so its binding includes that, and its first barriers aren't those of the whole molecule. Whether a search finds such a form is partly chance, and can make similar precursors' binding differ by over 2 eV. The precursor's carbon has no sink in the model's main runs, so any that stays shuts the face, and limits the growth by assumption. A lack of deposition by the precursor alone, or a window's upper end, is therefore no sign that it's stable. In the other limit, if its carbon can also become graphite with no barrier, which may be too easy, the precursor alone first goes on depositing at 50 °C in rev-vdW-DF2. Only bare C atoms and chains become graphite, so any other fragments can jam the face, and delay that by over 100 K. Each functional takes free Co(Me-amd)2 at its own lowest spin, with 1 unpaired electron in rev-vdW-DF2, but 3 in r²SCAN+rVV10. On the face they all began from rev-vdW-DF2's spin, so one that favours another may bind it too weakly, by up to several tenths of an eV.", "rev-vdW-DF2": 323.0, "r²SCAN+rVV10": 423.0, "optB88-vdW": 323.0, "RPBE": 323.0}, {"member": "CoSi₂(110)", "note": "No temperature can be given in RPBE. With shared crowding, none. The precursor's carbon has no sink in the model's main runs, so any that stays shuts the face, and limits the growth by assumption. A lack of deposition by the precursor alone, or a window's upper end, is therefore no sign that it's stable. In the other limit, if its carbon can also become graphite with no barrier, which may be too easy, the precursor alone first goes on depositing at 350 °C in rev-vdW-DF2. Only bare C atoms and chains become graphite, so any other fragments can jam the face, and delay that by over 100 K. Each functional takes free Co(Me-amd)2 at its own lowest spin, with 1 unpaired electron in rev-vdW-DF2, but 3 in r²SCAN+rVV10. On the face they all began from rev-vdW-DF2's spin, so one that favours another may bind it too weakly, by up to several tenths of an eV.", "rev-vdW-DF2": 623.0, "r²SCAN+rVV10": 698.0, "optB88-vdW": 598.0}, {"member": "CoSi₂(111)", "note": "With shared crowding, 573 K. Any metal from the precursor by itself grows at this compound face's rates, though it would soon cover the face, so such growth may be false. As the precursor lands, a ligand already lets go of much of its hold on the metal, so its binding includes that, and its first barriers aren't those of the whole molecule. Whether a search finds such a form is partly chance, and can make similar precursors' binding differ by over 2 eV. The precursor's carbon has no sink in the model's main runs, so any that stays shuts the face, and limits the growth by assumption. A lack of deposition by the precursor alone, or a window's upper end, is therefore no sign that it's stable. In the other limit, if its carbon can also become graphite with no barrier, which may be too easy, the precursor alone first goes on depositing at 250 °C in rev-vdW-DF2. Only bare C atoms and chains become graphite, so any other fragments can jam the face, and delay that by over 100 K. Each functional takes free Co(Me-amd)2 at its own lowest spin, with 1 unpaired electron in rev-vdW-DF2, but 3 in r²SCAN+rVV10. On the face they all began from rev-vdW-DF2's spin, so one that favours another may bind it too weakly, by up to several tenths of an eV.", "rev-vdW-DF2": 523.0, "r²SCAN+rVV10": 448.0, "optB88-vdW": 548.0, "RPBE": 748.0}], "agreement": {"margin": 25.0, "all methods but RPBE": {"on_each_member's_sign": {"agree": 3, "disagree": 0}, "on_each_pair's_order": {"agree": 2, "disagree": 0, "too_close_to_tell": 1}}, "all methods": {"on_each_member's_sign": {"agree": 3, "disagree": 0}, "on_each_pair's_order": {"agree": 2, "disagree": 0, "too_close_to_tell": 1}}, "r²SCAN+rVV10 against rev-vdW-DF2": {"on_each_member's_sign": {"agree": 3, "disagree": 0}, "on_each_pair's_order": {"agree": 2, "disagree": 0, "too_close_to_tell": 1}, "mean_difference": 33.3, "mean_absolute_difference_as_percent_of_the_mean_size": 17.0, "mean_absolute_difference_in_changes_between_members_as_percent_of_their_mean_size": 58.3}, "optB88-vdW against rev-vdW-DF2": {"on_each_member's_sign": {"agree": 3, "disagree": 0}, "on_each_pair's_order": {"agree": 3, "disagree": 0}, "mean_difference": 0.0, "mean_absolute_difference_as_percent_of_the_mean_size": 3.4, "mean_absolute_difference_in_changes_between_members_as_percent_of_their_mean_size": 16.7}, "RPBE against rev-vdW-DF2": {"on_each_member's_sign": {"agree": 2, "disagree": 0}, "on_each_pair's_order": {"agree": 1, "disagree": 0}, "mean_difference": 112.0, "mean_absolute_difference_as_percent_of_the_mean_size": 26.6, "mean_absolute_difference_in_changes_between_members_as_percent_of_their_mean_size": 112.5}}}, {"quantity": "the width of the film's window of self-limited growth up to 400 °C, in K (25 for each temperature in it)", "methods_and_checks": ["Our own mean-field simulations of thermal ALD on one face of the film, every 25 °C from 50 to 650 °C, with rate constants from plane-wave DFT: rev-vdW-DF2's structures and vibrations, and each functional's single points. Doses are 10 Pa of the precursor for 2 s and 100 Pa of each co-reactant for 10 s. optB88-vdW is close kin to rev-vdW-DF2, and RPBE has no dispersion, which can give a molecule a false barrier to landing. The model has only the film's own surface and buries free carbon only where a quantity says so, so it can miss the decomposition that ends a real window. It assumes that by-products never return, so that an uphill cycle can run, that a dose of Si or B limits itself, and that just one layer of a compound film can react in a cycle, and mixes freely. It also assumes that H and a co-reactant's own species don't crowd the precursor's, though in DFT's layers they do. Many windows rest on that, so a note gives rev-vdW-DF2's value with shared crowding where it differs. Each cycle has its own list of steps, whose choice can change a carbon-bearing precursor's growth hundreds of times, and decide whether there is any. A full layer can jam, since a step's products need their whole size in it, which can give a false lack of growth. Growth can be very sensitive to those sizes: making one residue 7% smaller cut one cycle's a hundredfold, and giving fragments that differ only in H their own sizes, in place of one, moved some onsets by over 200 K, in several functionals alike. Growth counts as the film's where it's near its composition, the precursor doesn't go on depositing with its residues, and no one foreign solid stays favoured, with over one atom a nm² of its foreign elements on the face, through all the doses (in unlimited growth, the precursor's) of the last cycle, or of most of the last ones where they swing. One usually is after some dose, so a real film may be impure. Growth doesn't count as self-limited where a longer dose of the precursor, or of a co-reactant with Al or Zn, was found to raise the deposit steeply, to several layers. All four functionals put every checked deposition from a halide, a carbonyl or RuO4 too far uphill, by about half of its enthalpy's mean size, so a lack of growth, or etching, may be false even where they agree. This model missed our pass mark against published processes (70% of each outcome right, and temperatures within 50 K, better than guessing their median and 75% in order). So did an earlier version, whose cases guided its changes. It ran at its own doses, on flat faces, and is fitted to no case, but wasn't built blind to any. Growth counted, self-limited or not, at any temperature that the paper tried, unless one foreign solid stayed favoured. The figures are rev-vdW-DF2's. Its new cases are too few for a pass. Of 6 processes that grew the metal, it grew it in 3, but all of those are just old cases with one more dose. In 6 that grew an oxide or a nitride, it grew no metal, but nothing else either. For 7 precursors, its temperatures of decomposition were a mean 219 K from the published ones (42% of the absolute temperature; +162 K with its sign), or 120 K (23%; +40 K) if their carbon can become graphite, against 85 K for guessing their median. Many of the published ones are only upper bounds, and one is disputed. On the old cases, which are no test of the changes, it grew the metal in 19 of the 24 that did (RPBE in 4, and rev-vdW-DF2 in 2 if every adsorbate crowds every other), and wrongly in 3 of the 11 that didn't. It was off by 78 K (16%; +58 K) in 18 lowest reported temperatures of growth, against 47 K for guessing, and by 267 K (50%; +255 K) in 8 of decomposition, or 126 K (24%; +37 K) with graphite, against 86 K. Temperatures outside 50 to 650 °C count as those ends, and without graphite 9 of the 15 precursors didn't decompose below 650 °C. Most of the processes that grew the metal burn the ligands of Ru, Rh or Ir, and none confirms the model's growth from a chloride, or of a silicide or an aluminide. The model also missed our pass mark on published processes for Co, Cu, Ni, Pt, W and four nitrides, with no silicide or aluminide among them. They were listed beforehand, but the model was then changed after runs on closely related cycles, and a few weren't calculated. In rev-vdW-DF2 it grew the metal in 13 of 15 that did (7 if every adsorbate crowds every other, and 4 in RPBE), though two of those were only a Cu precursor's own decomposition. The count stayed at 13 until more of nitrogen's steps were added, which made it 14, but that came after these results had been seen, so the gain is no test. It grew the metal in just 2 of 12 more that had been set aside as poorer tests. It grew a conducting nitride in 2 of 10 that did, and only from 450 °C. Of 28 that gave an oxide, another nitride or nothing, it wrongly grew the conductor in 11 (4 with that crowding), and nothing in 14. With O₂ or O₃ as the only co-reactant, all 12 processes of Co, Cu, Ni and W really gave oxides, but it gave the metal in 7. It was off by a mean 122 K (23% of the absolute temperature; +89 K with its sign) in 11 lowest reported temperatures of growth, most of all on the nitrides, against 79 K for guessing their median. In 11 temperatures of decomposition, many only bounds and none on Cu or Ni, it was off by 264 K (51%; +264 K), or 135 K (26%; +84 K) with graphite, against 66 K. Those figures count as 650 °C the 2 that didn't grow below that, and the 7 that didn't decompose (1 with graphite)."], "members": [{"member": "CoSi(100)", "note": "Any metal from the precursor by itself grows at this compound face's rates, though it would soon cover the face, so such growth may be false. As the precursor lands, a ligand already lets go of much of its hold on the metal, so its binding includes that, and its first barriers aren't those of the whole molecule. Whether a search finds such a form is partly chance, and can make similar precursors' binding differ by over 2 eV. The precursor's carbon has no sink in the model's main runs, so any that stays shuts the face, and limits the growth by assumption. A lack of deposition by the precursor alone, or a window's upper end, is therefore no sign that it's stable. In the other limit, if its carbon can also become graphite with no barrier, which may be too easy, the precursor alone first goes on depositing at 50 °C in rev-vdW-DF2. Only bare C atoms and chains become graphite, so any other fragments can jam the face, and delay that by over 100 K. Each functional takes free Co(Me-amd)2 at its own lowest spin, with 1 unpaired electron in rev-vdW-DF2, but 3 in r²SCAN+rVV10. On the face they all began from rev-vdW-DF2's spin, so one that favours another may bind it too weakly, by up to several tenths of an eV. In rev-vdW-DF2 at 125 to 200 °C a dose converts or removes nearly all of the main solid in the one layer within reach, so with a deeper reach it might go on.", "rev-vdW-DF2": 0.0, "r²SCAN+rVV10": 0.0, "optB88-vdW": 0.0, "RPBE": 0.0}, {"member": "CoSi₂(110)", "note": "The precursor's carbon has no sink in the model's main runs, so any that stays shuts the face, and limits the growth by assumption. A lack of deposition by the precursor alone, or a window's upper end, is therefore no sign that it's stable. In the other limit, if its carbon can also become graphite with no barrier, which may be too easy, the precursor alone first goes on depositing at 350 °C in rev-vdW-DF2. Only bare C atoms and chains become graphite, so any other fragments can jam the face, and delay that by over 100 K. Each functional takes free Co(Me-amd)2 at its own lowest spin, with 1 unpaired electron in rev-vdW-DF2, but 3 in r²SCAN+rVV10. On the face they all began from rev-vdW-DF2's spin, so one that favours another may bind it too weakly, by up to several tenths of an eV.", "rev-vdW-DF2": 0.0, "r²SCAN+rVV10": 0.0, "optB88-vdW": 0.0, "RPBE": 0.0}, {"member": "CoSi₂(111)", "note": "Any metal from the precursor by itself grows at this compound face's rates, though it would soon cover the face, so such growth may be false. As the precursor lands, a ligand already lets go of much of its hold on the metal, so its binding includes that, and its first barriers aren't those of the whole molecule. Whether a search finds such a form is partly chance, and can make similar precursors' binding differ by over 2 eV. The precursor's carbon has no sink in the model's main runs, so any that stays shuts the face, and limits the growth by assumption. A lack of deposition by the precursor alone, or a window's upper end, is therefore no sign that it's stable. In the other limit, if its carbon can also become graphite with no barrier, which may be too easy, the precursor alone first goes on depositing at 250 °C in rev-vdW-DF2. Only bare C atoms and chains become graphite, so any other fragments can jam the face, and delay that by over 100 K. Each functional takes free Co(Me-amd)2 at its own lowest spin, with 1 unpaired electron in rev-vdW-DF2, but 3 in r²SCAN+rVV10. On the face they all began from rev-vdW-DF2's spin, so one that favours another may bind it too weakly, by up to several tenths of an eV.", "rev-vdW-DF2": 0.0, "r²SCAN+rVV10": 0.0, "optB88-vdW": 0.0, "RPBE": 0.0}], "agreement": {"margin": 25.0, "all methods but RPBE": {"on_each_member's_sign": {"agree": 0, "disagree": 0, "too_close_to_tell": 3}, "on_each_pair's_order": {"agree": 0, "disagree": 0, "too_close_to_tell": 3}}, "all methods": {"on_each_member's_sign": {"agree": 0, "disagree": 0, "too_close_to_tell": 3}, "on_each_pair's_order": {"agree": 0, "disagree": 0, "too_close_to_tell": 3}}, "r²SCAN+rVV10 against rev-vdW-DF2": {"on_each_member's_sign": {"agree": 0, "disagree": 0, "too_close_to_tell": 3}, "on_each_pair's_order": {"agree": 0, "disagree": 0, "too_close_to_tell": 3}, "mean_difference": 0.0, "mean_absolute_difference_as_percent_of_the_mean_size": null, "mean_absolute_difference_in_changes_between_members_as_percent_of_their_mean_size": null}, "optB88-vdW against rev-vdW-DF2": {"on_each_member's_sign": {"agree": 0, "disagree": 0, "too_close_to_tell": 3}, "on_each_pair's_order": {"agree": 0, "disagree": 0, "too_close_to_tell": 3}, "mean_difference": 0.0, "mean_absolute_difference_as_percent_of_the_mean_size": null, "mean_absolute_difference_in_changes_between_members_as_percent_of_their_mean_size": null}, "RPBE against rev-vdW-DF2": {"on_each_member's_sign": {"agree": 0, "disagree": 0, "too_close_to_tell": 3}, "on_each_pair's_order": {"agree": 0, "disagree": 0, "too_close_to_tell": 3}, "mean_difference": 0.0, "mean_absolute_difference_as_percent_of_the_mean_size": null, "mean_absolute_difference_in_changes_between_members_as_percent_of_their_mean_size": null}}}]}